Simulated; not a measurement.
{"material": "Pm-3n Mo₃Ga(111) on P-6m2 InSe(0001)", "family": "metals on semiconductors and insulators", "design": {"substrate": "InSe P-6m2", "film": "Mo3Ga", "fit": 1}, "method": "One abrupt interface between two stoichiometric slabs in vacuum, at 0 K, with the film strained to the substrate. Indices are on the axes of each space group's standard setting. Each crystal was relaxed beforehand in r²SCAN+rVV10 in VASP. The learned potential PET-MAD ranked its faces and endings, and with D3 chose the arrangement, and but for magnetic metals and some other magnets set the film's thinning and inner displacements and each slab's far face, which DFT holds as they are. r²SCAN+rVV10 in our DFT code (PAW, 480 eV, dipole correction) relaxed up to 6 Å on each side of the interface, and the same atoms of each slab alone, for up to three pairs of endings. The values are those of the pair with the highest work of separation less the cost of its two cuts, which is the potential's less what the bare slabs gain in DFT. Band edges are those of the unstrained bulk crystals in HSE06, plus any spin–orbit shift from r²SCAN in VASP, lined up by the atoms' potentials in each slab's middle, and followed to the interface along any field there.", "check_against_measurements": {"summary": "The barriers were compared with published measurements on 249 pairs, whatever face was measured and with a pair's two barriers related by its measured gap, and were 0.45 eV off for electrons and 0.53 for holes (root mean square), with the largest misses on wide gaps. Their differences between two substrates under one metal beat predicting none, though for electrons only narrowly without the gaps of over 5 eV, but those between two metals on one substrate didn't: they were 0.44 eV off against 0.38, though 70% of those measured at 0.2 eV or more had the right sign. The works were compared with those of 62 pairs, mostly from liquid drops on ceramics or glass and then raised by 28% (the median by which the solid metals' calculated surface energies exceed their liquids' measured surface tensions), and were 0.76 J/m² too high on average, most of all on nitrides, SiC and diamond, and their differences were worse than predicting none (1.04 against 0.54 J/m²). The dipole is unchecked. Where two metals' barriers were calculated to differ by 0.65 eV or more, the measured difference was typically a third of that, so a ranking of metals is the calculation's, and may not hold in real contacts. The 25 electron barriers that were calculated at 0.6 eV or less, with 1.5 eV or more for holes, were 0.5 eV too low on average. About a fifth of the library was added after this comparison: most of its magnets, ordered alloys and semimetals, every crystal of over 24 atoms, and those with Pr, Nd or a noble gas. Eleven electron barriers with those metals, seven of them Cr's, were then 0.77 eV off, or 0.43 without Cr on BN, which was 2.2 eV too low. Three more were stopped unfinished.", "properties": {"electron barrier": {"bar": "missed, with an error in a change of substrate of 0.63 eV, against a bar of 0.40 and 1.31 for predicting no change", "least_change_taken_as_resolved": "0.65 eV"}, "hole barrier": {"bar": "missed, with an error in a change of substrate of 0.80 eV, against a bar of 0.40 and 1.71 for predicting no change", "least_change_taken_as_resolved": "0.8 eV"}}, "failed": {"a barrier's change between two metals on one substrate": "an error of 0.44 eV, against a bar of 0.40 and 0.38 for predicting no change", "work of separation": "an error in a change of 1.04 J/m², against a bar of 0.45 and 0.54 for predicting no change"}}, "known_limit": "Against measurements of liquid metals on crystals with a gap, this method's works of separation did worse than predicting no change. They are those of ideal, clean faces, and can be many times the measured ones, above all on diamond, SiC and nitrides.", "warnings": ["Nothing tests how far the two crystals would react in time, or whether this interface could be grown. Other faces, endings or oxygen contents can give very different values."], "caution": "Some of these results are doubtful; see the notes after them.", "substrate": {"formula": "InSe", "space_group": "P-6m2", "lattice_lengths_A": [4.026, 4.026, 16.891], "face": "(0001)", "cells_in_the_ending": 1, "outer_planes_before_relaxing": "Se, In at 1.3 Å", "on_the_relaxed_bare_face": "each element's outermost atom lies at a depth of 0.0 Å for Se and 1.3 Å for In", "hse06_gap_eV": 1.1, "r2scan_rvv10_gap_without_spin_orbit_coupling_eV": 0.79, "spin_orbit_coupling_included": true, "bare_ionisation_energy_eV": 5.66, "bare_electron_affinity_eV": 4.56}, "film": {"formula": "Mo3Ga", "space_group": "Pm-3n", "lattice_lengths_A": [4.935, 4.935, 4.935], "face": "(111)", "cells_in_the_ending": 1, "outer_planes_before_relaxing": "Mo₃, Ga at 0.7 Å, Mo₃ at 1.4 Å, Ga at 2.1 Å", "on_the_relaxed_bare_face": "each element's outermost atom lies at a depth of 0.0 Å for Mo and 0.5 Å for Ga", "note": "The lattice lengths are the unstrained crystal's, and the bare levels the strained film's.", "bare_work_function_eV": 4.05}, "fit": "1 cell of Mo₃Ga(111) on 3 of InSe(0001), with [1-10] along [1-100], in 42.1 Å² and 84 atoms; the film is strained by −0.1% and −0.1% in the plane and +0.2% along its normal", "values": {"electron_barrier_eV": 0.67, "hole_barrier_eV": 0.43, "work_of_separation_J_per_m2": 1.81, "shortest_distance_across_A": 2.57, "interface_dipole_eV": -1.18}, "standard_errors": {}, "definitions": {"electron_barrier_eV": "The substrate's conduction edge less the Fermi level.", "hole_barrier_eV": "The Fermi level less the substrate's valence edge.", "work_of_separation_J_per_m2": "The energy to part the interface into two relaxed slabs, with the film still strained.", "shortest_distance_across_A": "The shortest distance between an atom of the substrate and one of the film.", "interface_dipole_eV": "How far joining raises the film's levels against the substrate's, from where a common vacuum level puts them."}, "search": ["the learned potential PET-MAD, with D3's dispersion, relaxed 32 placings of 2 pairs of endings, and has a work of separation of 1.89 J/m² for this one", "InSe ends, before relaxing and in one cell of its face, in Se, In at 1.3 Å", "Mo₃Ga ends, before relaxing and in one cell of its face, in Mo₃, Ga at 0.7 Å, Mo₃ at 1.4 Å, Ga at 2.1 Å"], "other_endings": ["in the same DFT with Mo₃Ga ending in Ga, Mo₃ at 0.7 Å, Ga at 1.4 Å, Mo₃ at 2.1 Å, which ranks 0.69 J/m² behind: electron barrier −0.22 eV, hole barrier 1.32 eV, dipole +0.02 eV and work of separation 1.12 J/m², with a bare work function of 4.36 eV for Mo₃Ga and Mo–Se nearest across (its joined cell's furthest atom, of Ga, moved 0.26 Å; less sure, for charge in r²SCAN's own bands and a negative barrier)"], "bonding": "shortest distance across 2.57 Å (Mo–Se, the film's atom first); contacts within 1.17 times their covalent radii and 0.7 Å of both atoms' shortest: Mo–Se 21.4 per nm² at 2.57–3.09 Å, Mo–In 2.4 per nm² at 2.94 Å", "structure": {"cell_A": [[0.0, 6.973, 0.0], [-6.039, -3.487, 0.0], [0.0, 0.0, 57.6]], "symbols": "Se In In Se Se In In Se Se In In Se Se In In Se Se In In Se Se In In Se Se In In Se Se In In Se Se In In Se Se In In Se Se In In Se Se In In Se Ga Mo Mo Mo Ga Mo Mo Mo Ga Mo Mo Mo Ga Mo Mo Mo Ga Mo Mo Mo Ga Mo Mo Mo Ga Mo Mo Mo Ga Mo Mo Mo Ga Mo Mo Mo", "substrate_atoms": 48, "positions_from_the_learned_potential_A": [[-4.02, 0.01, 6.56], [-4.02, 2.33, 7.83], [-4.03, 2.32, 10.62], [-4.03, -0.0, 11.89], [-2.01, 1.16, 15.01], [-4.03, -0.0, 16.28], [-4.03, -0.0, 19.06], [-2.01, 1.16, 20.33], [-4.03, -0.0, 23.45], [-4.03, 2.32, 24.72], [-4.03, 2.32, 27.51], [-4.03, -0.0, 28.78], [-2.01, 1.16, 31.9], [-4.02, 0.01, 33.08], [-3.46, 0.2, 35.79], [-1.49, -0.08, 38.61], [-6.03, -3.48, 6.56], [-6.03, -1.16, 7.83], [0.0, 2.32, 10.62], [0.0, 0.0, 11.89], [-4.03, -2.32, 15.01], [0.0, 0.0, 16.28], [0.0, 0.0, 19.06], [-4.03, -2.32, 20.33], [0.0, 0.0, 23.45], [0.0, 2.32, 24.72], [0.0, 2.32, 27.51], [0.0, 0.0, 28.78], [-4.03, -2.32, 31.9], [-0.01, 0.0, 33.07], [-0.49, 0.14, 35.78], [-4.34, -2.18, 36.78], [-2.01, 3.49, 6.56], [-2.01, -1.16, 7.83], [-2.01, 5.81, 10.62], [-2.01, 3.49, 11.89], [0.0, 4.65, 15.01], [-2.01, 3.49, 16.28], [-2.01, 3.49, 19.06], [0.0, 4.65, 20.33], [-2.01, 3.49, 23.45], [-2.01, 5.81, 24.72], [-2.01, 5.81, 27.51], [-2.01, 3.49, 28.78], [0.0, 4.65, 31.9], [-2.02, 3.46, 33.39], [-2.12, 2.99, 36.51], [-5.7, 1.24, 36.88], [-1.45, -0.04, 51.04], [-1.96, 4.19, 50.26], [-4.85, -2.6, 50.26], [-3.57, 1.79, 50.26], [-5.47, -0.04, 49.68], [-2.93, -0.99, 49.01], [-5.92, 2.64, 49.01], [-1.54, 1.73, 49.02], [-3.46, 3.45, 48.14], [-3.98, 0.82, 47.56], [-0.93, 4.31, 47.56], [-5.48, -1.77, 47.56], [-1.45, -0.04, 46.86], [-4.99, 2.56, 46.12], [-1.93, 2.57, 46.12], [-3.47, -1.76, 46.12], [-5.48, -0.04, 45.42], [-5.98, -2.65, 44.71], [-2.96, 0.83, 44.71], [-1.45, 5.19, 44.71], [-3.46, 3.45, 44.02], [-0.97, 2.56, 43.3], [-3.95, -0.92, 43.3], [-5.48, 1.73, 43.29], [-1.45, -0.03, 42.54], [-1.96, 4.32, 41.88], [-4.97, -2.66, 41.87], [-3.45, 1.71, 41.87], [-5.48, -0.02, 41.25], [-3.04, -0.89, 40.45], [-5.96, 2.51, 40.46], [-1.37, 1.75, 40.4], [-3.43, 3.42, 39.78], [-4.23, 0.96, 39.03], [-0.91, 4.02, 39.06], [-5.16, -1.62, 39.11]], "relaxed_positions_A": [[-4.02, 0.01, 6.56], [-4.02, 2.33, 7.83], [-4.03, 2.32, 10.62], [-4.03, 0.0, 11.89], [-2.01, 1.16, 15.01], [-4.03, 0.0, 16.28], [-4.03, 0.0, 19.06], [-2.01, 1.16, 20.33], [-4.03, 0.0, 23.45], [-4.03, 2.32, 24.72], [-4.03, 2.32, 27.51], [-4.03, 0.0, 28.78], [-2.01, 1.16, 31.9], [-4.03, -0.0, 33.07], [-3.4, 0.29, 35.75], [-1.49, -0.01, 38.59], [-6.03, -3.48, 6.56], [-6.03, -1.16, 7.83], [0.0, 2.32, 10.62], [0.0, 0.0, 11.89], [-4.03, -2.32, 15.01], [0.0, 0.0, 16.28], [0.0, 0.0, 19.06], [-4.03, -2.32, 20.33], [0.0, 0.0, 23.45], [0.0, 2.32, 24.72], [0.0, 2.32, 27.51], [0.0, 0.0, 28.78], [-4.03, -2.32, 31.9], [-0.01, -0.0, 33.04], [-0.4, 0.08, 35.81], [-4.32, -2.11, 36.73], [-2.01, 3.49, 6.56], [-2.01, -1.16, 7.83], [-2.01, 5.81, 10.62], [-2.01, 3.49, 11.89], [0.0, 4.65, 15.01], [-2.01, 3.49, 16.28], [-2.01, 3.49, 19.06], [0.0, 4.65, 20.33], [-2.01, 3.49, 23.45], [-2.01, 5.81, 24.72], [-2.01, 5.81, 27.51], [-2.01, 3.49, 28.78], [0.0, 4.65, 31.9], [-2.01, 3.46, 33.41], [-2.14, 3.07, 36.52], [-5.58, 1.23, 37.0], [-1.49, -0.02, 51.09], [-2.0, 4.2, 50.3], [-4.88, -2.59, 50.3], [-3.61, 1.8, 50.3], [-5.51, -0.02, 49.72], [-2.97, -0.98, 49.06], [-5.95, 2.66, 49.06], [-1.57, 1.74, 49.06], [-3.5, 3.46, 48.19], [-4.02, 0.84, 47.6], [-0.97, 4.33, 47.6], [-5.51, -1.75, 47.61], [-1.49, -0.02, 46.91], [-5.03, 2.57, 46.17], [-1.96, 2.58, 46.17], [-3.51, -1.74, 46.17], [-5.51, -0.03, 45.47], [-6.02, -2.64, 44.75], [-3.0, 0.85, 44.75], [-1.49, 5.2, 44.75], [-3.51, 3.46, 44.05], [-1.0, 2.58, 43.34], [-4.0, -0.89, 43.33], [-5.52, 1.73, 43.32], [-1.49, -0.03, 42.6], [-2.0, 4.32, 41.91], [-5.01, -2.65, 41.89], [-3.49, 1.73, 41.91], [-5.51, -0.01, 41.26], [-3.07, -0.87, 40.5], [-6.02, 2.53, 40.49], [-1.44, 1.73, 40.48], [-3.5, 3.49, 39.77], [-4.05, 0.97, 39.11], [-0.92, 3.96, 39.05], [-5.27, -1.55, 39.05]], "largest_force_eV_per_A": 0.017}, "notes_on_the_results": {"warnings": ["The joined cell has rearranged, moving an atom of Se in InSe by 1.9 Å, and another search could end elsewhere.", "The crystals have begun to react or mix, and the values include that. These atoms have lost at least half of their shortest bonds to their own crystal, and are bonded to the other: 1 Se of InSe (from In to Mo)."]}, "run_times": ["structure search with the learned potential PET-MAD and D3 (84 atoms): 147 s on 16 vCPUs (AMD EPYC).", "r²SCAN+rVV10 potentials and edges of a bulk crystal in our DFT code (8 atoms): 7 s on 16 vCPUs (AMD EPYC).", "HSE06 band edges of a bulk crystal in our DFT code (8 atoms): 10 s on 16 vCPUs (AMD EPYC).", "r²SCAN+rVV10 relaxation of a slab in our DFT code, 5 runs (36 to 84 atoms): 63 to 1,133 s each on 16 vCPUs (AMD EPYC).", "r²SCAN+rVV10 single point of a slab in our DFT code, 5 runs (36 to 84 atoms): 47 to 396 s each on 16 vCPUs (AMD EPYC, Intel Xeon)."]}